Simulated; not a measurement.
{"formula": "Fr2Tl3Pb", "space_group": "C2/c", "property": "electric field gradients and quadrupole couplings", "method": {"name": "r²SCAN", "program": "dft", "known_error": "In our tests on 74 crystals, 83 quadrupole couplings of various elements lay typically 10% from the measured ones, and within 25% four times in five, though small ones can be far off."}, "notes": ["The gradients are for atoms at rest. Vzz is the tensor's principal value of largest size. A site's number counts its element's sites in the structure's order.", "Spin–orbit coupling is left out, which can move the gradients at and beside Tl and Pb. In our tests it moved some heavy elements' by next to nothing, and Bi's in Bi₂Se₃ by over half.", "The remaining notes are on the crystal's structure and ground state.", "Nearly all the compounds of Fr from which the hull is built are copies of like elements' compounds, so a missing competing phase is likelier than usual."], "caution": "Some of these results are doubtful; see the notes after them.", "values": {"sites": {"Fr": {"Vzz_1e21_V_per_m2": 13.9, "asymmetry": 0.22, "Vzz_axis": "along c"}, "Tl1": {"Vzz_1e21_V_per_m2": -12.7, "asymmetry": 0.38}, "Tl2": {"Vzz_1e21_V_per_m2": 12.1, "asymmetry": 0.63}, "Pb": {"Vzz_1e21_V_per_m2": -21.0, "asymmetry": 0.43}}}, "structure": {"cell": {"a": 15.686, "b": 8.487, "c": 8.589, "beta": 105.86}, "sites": [["Fr", "8f", 0.1599, 0.0015, 0.0803], ["Tl", "4e", 0, 0.3019, 0.25], ["Tl", "8f", 0.1161, 0.4996, 0.5579], ["Pb", "4e", 0, 0.6891, 0.25]], "relaxed_in": "r²SCAN", "starting_structure": "a guess, made by putting other elements into another crystal's structure, with its cell estimated from like compounds, by learned potentials and a fit to DFT's volumes"}, "ground_state": {"method": "r²SCAN", "program": "dft", "energy_above_hull_meV_per_atom": 27, "magnetic_order": "none"}, "notes_on_the_results": {"notes": ["At Tl1, Tl2 and Pb, a coarser mesh of k-points may change the gradient by up to a quarter, or by 0.04 × 10²¹ V/m² where it is small.", "We haven't compared a gradient at Fr, Tl1, Tl2 and Pb with measurement, so the known error doesn't cover it.", "The remaining notes are on the crystal's structure and ground state.", "Spin–orbit coupling takes the ground state's density of states at the Fermi level from 0.39 to 0.58 per eV per atom. So large a change may come from a sharp peak, and is then unreliable."]}, "run_times": {"this_property": ["r²SCAN single point with electric field gradients, 2 runs (12 atoms): 41 s (180 k-points) and 53 s (384 k-points) on 16 vCPUs (Intel Xeon)."]}}